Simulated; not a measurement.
{"formula": "AgRhGeS4", "space_group": "Imma", "property": "Seebeck coefficient against doping and temperature", "of": {"carriers": "electrons"}, "method": {"name": "Boltzmann equation at a constant relaxation time, on HSE06's bands with spin–orbit coupling", "program": "The DFT code and BoltzTraP2 26.3.1", "known_error": "In our tests on 16 doped crystals with gaps under 1 eV in r²SCAN, it missed 66 measured coefficients by 20 μV/K in the median, and nine in ten by under 70. Our tests had bands that were fitted to HSE06's levels at fewer k-points."}, "notes": ["Each mass is that of one parabolic band with as many electrons and the same conductivity or Seebeck coefficient.", "The values without an axis are for grains of all orientations side by side.", "While one sign of carrier conducts, the coefficient depends on how the relaxation time changes with energy, and not on its length. The second set of values has scattering in proportion to the density of states, which in doped crystals missed measurements by more, nearly always falling short, and sometimes had the wrong sign.", "Doping only moves the Fermi level in the static crystal's bands, which is crude at 10²¹ per cm³. Phonon drag and polarons are left out, and whether the crystal can be so doped or so heated isn't calculated.", "The remaining notes are on the crystal's structure and ground state.", "r²SCAN puts Cu's and Ag's filled d levels too high, so such a compound's gap is typically 0.6 to 1.1 eV too narrow, and can close."], "structure": {"cell": {"a": 7.206, "b": 7.272, "c": 10.053}, "sites": [["Ag", "4e", 0, 0.25, 0.6177], ["Rh", "4a", 0, 0, 0], ["Ge", "4c", 0.25, 0.25, 0.25], ["S", "8h", 0, 0.0218, 0.2357], ["S", "8i", 0.2136, 0.25, 0.0132]], "relaxed_in": "r²SCAN", "starting_structure": "a guess, made by putting other elements into another crystal's structure, and relaxing or resizing it with learned potentials"}, "values": {"net_doping_per_cm3": [1e+18, 1e+19, 1e+20, 1e+21], "seebeck_coefficient_microvolt_per_K": {"300 K": [-407, -218, -80, -53], "600 K": [-520, -326, -166, -94], "900 K": [-612, -417, -242, -123]}, "seebeck_coefficient_with_scattering_by_density_of_states_microvolt_per_K": {"300 K": [-354, -167, -39, -15], "600 K": [-445, -251, -83, -19], "900 K": [-505, -309, -129, -27]}, "seebeck_coefficient_by_axis_microvolt_per_K": {"a": {"300 K": [-405, -215, -78, -53], "600 K": [-517, -323, -163, -94], "900 K": [-609, -413, -240, -124]}, "b": {"300 K": [-413, -223, -83, -56], "600 K": [-527, -332, -170, -99], "900 K": [-619, -423, -247, -128]}, "c": {"300 K": [-406, -216, -80, -50], "600 K": [-519, -325, -166, -89], "900 K": [-610, -414, -239, -117]}}, "conductivity_over_relaxation_time_1e18_per_ohm_m_s": {"300 K": [0.053, 0.52, 4.7, 44], "600 K": [0.049, 0.48, 4.6, 43], "900 K": [0.046, 0.46, 4.4, 40]}, "conductivity_over_relaxation_time_by_axis_1e18_per_ohm_m_s": {"a": {"300 K": [0.063, 0.61, 5.4, 49], "600 K": [0.057, 0.56, 5.2, 48], "900 K": [0.052, 0.52, 5.0, 45]}, "b": {"300 K": [0.045, 0.45, 4.3, 42], "600 K": [0.044, 0.43, 4.2, 42], "900 K": [0.042, 0.42, 4.2, 39]}, "c": {"300 K": [0.05, 0.49, 4.4, 42], "600 K": [0.046, 0.46, 4.3, 40], "900 K": [0.043, 0.43, 4.1, 36]}}, "undoped_seebeck_coefficient_microvolt_per_K": {"900 K": -429}, "undoped_seebeck_coefficient_with_scattering_by_density_of_states_microvolt_per_K": {"900 K": -822}, "undoped_seebeck_coefficient_by_axis_microvolt_per_K": {"a": {"900 K": -499}, "b": {"900 K": -440}, "c": {"900 K": -341}}, "undoped_conductivity_over_relaxation_time_1e18_per_ohm_m_s": {"900 K": 0.0007}, "undoped_conductivity_over_relaxation_time_by_axis_1e18_per_ohm_m_s": {"a": {"900 K": 0.00076}, "b": {"900 K": 0.00064}, "c": {"900 K": 0.00069}}, "undoped_carriers_of_each_sign_per_cm3": {"900 K": 1.1e+16}, "fermi_level_above_the_conduction_band_bottom_eV": {"300 K": [-0.06, 0.01, 0.14, 0.4], "600 K": [-0.17, -0.05, 0.11, 0.39], "900 K": [-0.32, -0.14, 0.06, 0.36]}, "conductivity_mass_in_electron_masses": {"300 K": [0.53, 0.54, 0.6, 0.63], "600 K": [0.58, 0.58, 0.61, 0.65], "900 K": [0.61, 0.62, 0.64, 0.7]}, "seebeck_mass_in_electron_masses": {"300 K": [0.51, 0.52, 0.6, 1.8], "600 K": [0.62, 0.63, 0.76, 1.7], "900 K": [0.84, 0.85, 0.98, 1.6]}, "highest_power_factor_over_relaxation_time_1e10_W_per_m_K2_s": {"300 K": 12, "600 K": 38, "900 K": 61}, "doping_at_that_power_factor_per_cm3": {"300 K": 1e+21, "600 K": 1e+21, "900 K": 1e+21}, "seebeck_coefficient_at_that_power_factor_microvolt_per_K": {"300 K": -53, "600 K": -94, "900 K": -123}, "with_a_coefficient_of_at_least_100_microvolt_per_K": {"highest_power_factor_over_relaxation_time_1e10_W_per_m_K2_s": {"300 K": 3.0, "600 K": 36}, "doping_at_that_power_factor_per_cm3": {"300 K": 4e+19, "600 K": 8e+20}, "seebeck_coefficient_at_that_power_factor_microvolt_per_K": {"300 K": -117, "600 K": -101}}, "gap_of_these_bands_eV": 1.52}, "ground_state": {"method": "r²SCAN", "program": "dft", "energy_above_hull_meV_per_atom": 0, "magnetic_order": "none"}, "notes_on_the_results": {"notes": ["HSE06's levels were calculated at every k-point. A rough fit to them, from r²SCAN's bands, served only to choose the first of those k-points.", "The bands have a gap of 1.52 eV, against a gap of 0.99 eV in r²SCAN with spin–orbit coupling.", "Within 0.3 eV of their bottom, the conduction bands have minima at Γ (one valley), at Γ (one valley, 0.19 eV higher) and at the zone-boundary point k = (0, 0, 1) (one valley, 0.25 eV higher). Here k is in the reciprocal axes of the conventional cell. Valleys with a barrier of under 15 meV between them count as one. Where two bands cross, the interpolation can make the crossing look like a valley.", "The sums count the calculated bands' states within 1.2 eV of the band edges, with BoltzTraP2's limit on the Fermi function's argument (fd._FD_XMAX) set to 60. For the second set, our script finds the mean squared velocity at each energy in bins of 0.005 meV, on up to eight randomly shifted k-meshes.", "BoltzTraP2 interpolated the bands from 214 k-points that symmetry leaves distinct, and misses further points near the edges by about 2 meV. As a check, the sums were repeated with those further points in the interpolation, with other random shifts. That changes the given tables of Seebeck coefficients and conductivities by 1% or less, with a coefficient's size taken as at least 86 μV/K and at most 500.", "The undoped values hang on the gap, and the coefficient above all on the assumption that electrons and holes have the same relaxation time. At 900 K they hold only for a perfect crystal, since a real one's defects can outnumber so few carriers. At 300 and 600 K so few carriers cross the gap that they aren't given.", "The highest power factor is sought among the dopings of 10¹⁷ to 10²¹ per cm³ that give the coefficient the carriers' own sign, and leave the Fermi level within 0.5 eV of the gap. At 300, 600 and 900 K it is still rising at one of those limits. At 300 and 600 K its coefficient is under 100 μV/K in size, so the carriers' own conduction of heat would leave a poor thermoelectric."]}, "run_times": {"this_property": ["r²SCAN+SOC single point with band energies, 9 runs (14 atoms, 48 k-points): from 10 s (bands at 6 k-points) to 31 s (bands at 64 k-points) on 16 vCPUs (AMD EPYC), summing to 3.3 min.", "Gaussian-process model of a hybrid's correction to the bands, 5 runs: 2 to 3 s each on 4 vCPUs (AMD EPYC), summing to 12 s.", "HSE06+SOC single point with band energies, 4 runs (14 atoms, 16 k-points, light settings): from 81 s (bands at 12 k-points) to 2.3 min (bands at 18 k-points) on 16 vCPUs (AMD EPYC), summing to 6.8 min.", "HSE06+SOC single point with band energies, 5 runs (14 atoms, 16 k-points, light settings): from 3.5 min (bands at 17 k-points) to 21 min (bands at 90 k-points) on 16 vCPUs (Intel Xeon), summing to 67 min.", "BoltzTraP2, band interpolation and Boltzmann transport, 2 runs (14 atoms, 11 bands): 23 s (242 irreducible k-points) and 27 s (214 irreducible k-points) on 4 vCPUs (Intel Xeon).", "BoltzTraP2, band interpolation and search for valleys (14 atoms, 11 bands, 214 irreducible k-points): 4 s on 4 vCPUs (Intel Xeon).", "Together these used 21 vCPU-hours."]}}